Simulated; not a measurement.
{"material": "C2/m NbAs₂(20-1) on Pmc2₁ ScAlN₂(110) [wurtzite (10-10)]", "family": "metals on semiconductors and insulators", "design": {"substrate": "ScAlN2", "film": "NbAs2", "fit": 1}, "method": "One abrupt interface between two stoichiometric slabs in vacuum, at 0 K, with the film strained to the substrate. Indices are on the axes of each space group's standard setting. Each crystal was relaxed beforehand in r²SCAN+rVV10 in VASP. The learned potential PET-MAD ranked its faces and endings, and with D3 chose the arrangement, and but for magnetic metals and some other magnets set the film's thinning and inner displacements and each slab's far face, which DFT holds as they are. r²SCAN+rVV10 in our DFT code (PAW, 480 eV, dipole correction) relaxed up to 6 Å on each side of the interface, and the same atoms of each slab alone, for up to three pairs of endings. The values are those of the pair with the highest work of separation less the cost of its two cuts, which is the potential's less what the bare slabs gain in DFT. Band edges are those of the unstrained bulk crystals in HSE06, plus any spin–orbit shift from r²SCAN in VASP, lined up by the atoms' potentials in each slab's middle, and followed to the interface along any field there.", "check_against_measurements": {"summary": "The barriers were compared with published measurements on 249 pairs, whatever face was measured and with a pair's two barriers related by its measured gap, and were 0.45 eV off for electrons and 0.53 for holes (root mean square), with the largest misses on wide gaps. Their differences between two substrates under one metal beat predicting none, though for electrons only narrowly without the gaps of over 5 eV, but those between two metals on one substrate didn't: they were 0.44 eV off against 0.38, though 70% of those measured at 0.2 eV or more had the right sign. The works were compared with those of 62 pairs, mostly from liquid drops on ceramics or glass and then raised by 28% (the median by which the solid metals' calculated surface energies exceed their liquids' measured surface tensions), and were 0.76 J/m² too high on average, most of all on nitrides, SiC and diamond, and their differences were worse than predicting none (1.04 against 0.54 J/m²). The dipole is unchecked. Where two metals' barriers were calculated to differ by 0.65 eV or more, the measured difference was typically a third of that, so a ranking of metals is the calculation's, and may not hold in real contacts. The 25 electron barriers that were calculated at 0.6 eV or less, with 1.5 eV or more for holes, were 0.5 eV too low on average. About a fifth of the library was added after this comparison: most of its magnets, ordered alloys and semimetals, every crystal of over 24 atoms, and those with Pr, Nd or a noble gas. Eleven electron barriers with those metals, seven of them Cr's, were then 0.77 eV off, or 0.43 without Cr on BN, which was 2.2 eV too low. Three more were stopped unfinished.", "properties": {"electron barrier": {"bar": "missed, with an error in a change of substrate of 0.63 eV, against a bar of 0.40 and 1.31 for predicting no change", "least_change_taken_as_resolved": "0.65 eV"}, "hole barrier": {"bar": "missed, with an error in a change of substrate of 0.80 eV, against a bar of 0.40 and 1.71 for predicting no change", "least_change_taken_as_resolved": "0.8 eV"}}, "failed": {"a barrier's change between two metals on one substrate": "an error of 0.44 eV, against a bar of 0.40 and 0.38 for predicting no change", "work of separation": "an error in a change of 1.04 J/m², against a bar of 0.45 and 0.54 for predicting no change"}}, "known_limit": "Against measurements of liquid metals on crystals with a gap, this method's works of separation did worse than predicting no change. They are those of ideal, clean faces, and can be many times the measured ones, above all on diamond, SiC and nitrides.", "warnings": ["ScAlN₂ is a small ordered cell, which stands for a crystal whose mixed atoms are usually disordered. Its gap and band edges may differ from a random one's by a few tenths of an eV.", "Nothing tests how far the two crystals would react in time, or whether this interface could be grown. Other faces, endings or oxygen contents can give very different values."], "caution": "Some of these results are doubtful; see the notes after them.", "substrate": {"formula": "ScAlN2", "space_group": "Pmc2_1", "lattice_lengths_A": [3.322, 5.916, 4.934], "face": "(110)", "cells_in_the_ending": 1, "outer_planes_before_relaxing": "ScAlN₂, ScAlN₂ at 1.0 Å, ScAlN₂ at 3.0 Å", "on_the_relaxed_bare_face": "each element's outermost atom lies at a depth of 0.0 Å for Sc, 0.1 Å for N and 0.5 Å for Al", "hse06_gap_eV": 4.21, "r2scan_rvv10_gap_without_spin_orbit_coupling_eV": 3.37, "spin_orbit_coupling_included": false, "bare_ionisation_energy_eV": 5.17, "bare_electron_affinity_eV": 0.96}, "film": {"formula": "NbAs2", "space_group": "C2/m", "lattice_lengths_A": [9.362, 3.405, 7.82], "face": "(20-1)", "cells_in_the_ending": 1, "outer_planes_before_relaxing": "As₂, Nb at 0.8 Å, Nb at 1.9 Å, As₂ at 2.6 Å", "on_the_relaxed_bare_face": "each element's outermost atom lies at a depth of 0.0 Å for As and 0.8 Å for Nb", "note": "The lattice lengths are the unstrained crystal's, and the bare levels the strained film's.", "bare_work_function_eV": 5.2}, "fit": "3 cells of NbAs₂(20-1) on 2 of ScAlN₂(110), with [132] along [1-11], in 66.9 Å² and 166 atoms; the film is strained by −1.1% and −3.4% in the plane and +1.2% along its normal", "values": {"electron_barrier_eV": 1.97, "hole_barrier_eV": 2.24, "work_of_separation_J_per_m2": 1.38, "shortest_distance_across_A": 1.94, "interface_dipole_eV": 2.27}, "standard_errors": {}, "definitions": {"electron_barrier_eV": "The substrate's conduction edge less the Fermi level.", "hole_barrier_eV": "The Fermi level less the substrate's valence edge.", "work_of_separation_J_per_m2": "The energy to part the interface into two relaxed slabs, with the film still strained.", "shortest_distance_across_A": "The shortest distance between an atom of the substrate and one of the film.", "interface_dipole_eV": "How far joining raises the film's levels against the substrate's, from where a common vacuum level puts them."}, "search": ["the learned potential PET-MAD, with D3's dispersion, relaxed 32 placings, and has a work of separation of 1.66 J/m² for this one", "ScAlN₂ ends, before relaxing and in one cell of its face, in ScAlN₂, ScAlN₂ at 1.0 Å, ScAlN₂ at 3.0 Å", "NbAs₂ ends, before relaxing and in one cell of its face, in As₂, Nb at 0.8 Å, Nb at 1.9 Å, As₂ at 2.6 Å", "ScAlN₂'s indices are on its ordered cell's axes, and its (110) is the (10-10) face of its parent wurtzite"], "other_endings": [], "bonding": "shortest distance across 1.94 Å (As–N, the film's atom first); contacts within 1.17 times their covalent radii and 0.7 Å of both atoms' shortest: As–N 3.0 per nm² at 1.94–1.98 Å, As–Al 3.0 per nm² at 2.48–2.54 Å, As–Sc 3.0 per nm² at 2.64–2.70 Å", "structure": {"cell_A": [[4.934, 6.784, 0.0], [-4.934, 6.784, 0.0], [0.0, 0.0, 46.08]], "symbols": "N Sc Al N N Al Sc N N Sc Al N N Al Sc N N Sc Al N N Al Sc N N Sc Al N N Al Sc N N Sc Al N N Al Sc N N Sc Al N N Al Sc N N Sc Al N N Al Sc N N Sc Al N N Al Sc N N Sc Al N N Al Sc N N Sc Al N N Al Sc N N Sc Al N N Al Sc N N Sc Al N N Al Sc N N Sc Al N N Al Sc N N Sc Al N N Al Sc N As As Nb Nb As As As As Nb Nb As As As As Nb Nb As As As As Nb Nb As As As As Nb Nb As As As As Nb Nb As As As As Nb Nb As As As As Nb Nb As As As As Nb Nb As As", "substrate_atoms": 112, "positions_from_the_learned_potential_A": [[-0.44, 11.51, 6.81], [2.52, 4.68, 6.65], [-2.27, 8.01, 7.13], [-0.53, 7.91, 6.77], [1.93, 6.41, 7.58], [0.04, 6.36, 7.62], [-0.01, 9.66, 7.64], [-2.77, 9.68, 7.75], [4.61, 6.38, 9.58], [2.46, 6.29, 9.61], [-2.37, 9.66, 9.66], [-0.5, 9.54, 9.67], [-2.96, 8.08, 10.47], [0.08, 1.21, 10.54], [-0.01, 11.3, 10.59], [2.16, 4.48, 10.63], [-0.31, 8.01, 12.45], [-2.47, 7.97, 12.47], [2.56, 4.5, 12.52], [-0.5, 11.18, 12.58], [1.97, 2.95, 13.38], [0.09, 2.85, 13.44], [-0.0, 12.94, 13.49], [2.16, 6.12, 13.51], [-0.31, 9.64, 15.34], [-2.47, 9.59, 15.37], [2.56, 6.12, 15.41], [-0.5, 12.8, 15.47], [1.97, 4.58, 16.28], [0.09, 4.47, 16.34], [-0.0, 7.78, 16.38], [-2.77, 7.74, 16.41], [-0.31, 11.26, 18.24], [2.46, 4.44, 18.26], [-2.38, 7.75, 18.31], [-0.5, 7.64, 18.37], [1.97, 6.2, 19.18], [0.09, 6.1, 19.24], [-0.0, 9.41, 19.28], [-2.77, 9.37, 19.3], [-0.31, 12.9, 21.13], [2.46, 6.09, 21.17], [-2.39, 9.37, 21.18], [-0.5, 9.28, 21.26], [-2.97, 7.82, 22.05], [0.09, 0.96, 22.09], [0.03, 11.06, 22.14], [2.12, 4.21, 22.07], [-0.28, 7.72, 24.01], [-2.46, 7.7, 24.04], [2.58, 4.23, 23.92], [-0.46, 10.96, 24.12], [-2.88, 9.49, 24.76], [0.24, 2.59, 24.8], [-0.24, 12.77, 25.07], [2.2, 5.89, 24.67], [-0.44, 4.73, 6.81], [-2.42, 4.68, 6.65], [2.67, 8.01, 7.13], [-0.53, 1.12, 6.77], [-3.0, 6.41, 7.58], [0.04, 13.14, 7.62], [-0.01, 2.88, 7.64], [2.16, 9.68, 7.75], [-0.33, 6.38, 9.58], [-2.48, 6.29, 9.61], [2.57, 9.66, 9.66], [-0.5, 2.75, 9.67], [1.97, 8.08, 10.47], [0.08, 7.99, 10.54], [-0.01, 4.52, 10.59], [-2.78, 4.48, 10.63], [-0.31, 1.23, 12.45], [2.46, 7.97, 12.47], [-2.38, 4.5, 12.52], [-0.5, 4.39, 12.58], [1.97, 9.74, 13.38], [0.09, 9.63, 13.44], [-0.0, 6.16, 13.49], [-2.77, 6.12, 13.51], [-0.31, 2.85, 15.34], [2.46, 9.59, 15.37], [-2.38, 6.12, 15.41], [-0.5, 6.02, 15.47], [-2.96, 4.58, 16.28], [0.09, 11.26, 16.34], [-0.0, 1.0, 16.38], [2.16, 7.74, 16.41], [-0.31, 4.48, 18.24], [-2.47, 4.44, 18.26], [2.56, 7.75, 18.31], [-0.5, 0.86, 18.37], [-2.96, 6.2, 19.18], [0.09, 12.88, 19.24], [-0.0, 2.63, 19.28], [2.16, 9.37, 19.3], [-0.31, 6.11, 21.14], [-2.47, 6.06, 21.16], [2.56, 9.39, 21.21], [-0.5, 2.53, 21.27], [1.96, 7.87, 22.08], [0.09, 7.73, 22.1], [-0.04, 4.28, 22.19], [-2.76, 4.21, 22.29], [-0.35, 0.99, 23.98], [2.42, 7.81, 24.07], [-2.47, 4.26, 24.24], [-0.59, 4.17, 24.26], [1.8, 9.51, 25.29], [-0.09, 9.36, 24.94], [0.2, 5.92, 25.05], [-2.99, 5.91, 25.06], [0.43, 2.53, 39.43], [0.43, 12.26, 39.19], [-2.86, 7.41, 38.54], [0.43, 10.22, 37.45], [-2.86, 5.39, 36.85], [0.43, 1.45, 36.61], [2.07, 3.15, 34.74], [-2.86, 6.02, 34.51], [0.43, 1.2, 33.89], [-2.86, 4.01, 32.78], [0.43, 12.76, 32.16], [-2.86, 8.84, 31.91], [2.08, 10.54, 30.08], [-4.49, 6.62, 29.83], [-2.85, 8.53, 29.09], [0.41, 11.38, 28.22], [-2.83, 6.27, 26.99], [0.37, 2.65, 27.29], [-1.21, 9.31, 39.43], [-1.21, 5.48, 39.19], [0.43, 7.41, 38.54], [-1.21, 3.43, 37.45], [0.43, 5.39, 36.85], [-1.21, 8.24, 36.61], [0.43, 9.94, 34.74], [0.43, 6.02, 34.51], [-1.21, 7.98, 33.89], [0.43, 4.01, 32.78], [-1.21, 5.97, 32.16], [0.43, 8.83, 31.94], [0.46, 3.7, 30.09], [-1.23, 6.62, 29.83], [0.43, 8.58, 29.21], [-1.2, 4.57, 28.21], [0.43, 6.53, 27.58], [-1.18, 9.47, 27.22], [2.07, 9.31, 39.43], [2.08, 5.48, 39.19], [3.72, 7.41, 38.54], [2.08, 3.43, 37.45], [3.72, 5.39, 36.85], [2.08, 8.24, 36.61], [-1.21, 3.15, 34.74], [3.72, 6.02, 34.51], [2.07, 7.98, 33.89], [-1.22, 10.79, 32.78], [2.08, 5.97, 32.16], [-1.21, 2.04, 31.94], [-1.24, 10.49, 30.09], [2.07, 6.61, 29.85], [-1.23, 1.77, 29.22], [2.07, 4.57, 28.17], [3.71, 6.52, 27.52], [2.06, 9.6, 27.2]], "relaxed_positions_A": [[-0.44, 11.51, 6.81], [2.52, 4.68, 6.65], [-2.27, 8.01, 7.13], [-0.53, 7.91, 6.77], [1.93, 6.41, 7.58], [0.04, 6.36, 7.62], [-0.01, 9.66, 7.64], [-2.77, 9.68, 7.75], [4.61, 6.38, 9.58], [2.46, 6.29, 9.61], [-2.37, 9.66, 9.66], [-0.5, 9.54, 9.67], [-2.96, 8.08, 10.47], [0.08, 1.21, 10.54], [-0.01, 11.3, 10.59], [2.16, 4.48, 10.63], [-0.31, 8.01, 12.45], [-2.47, 7.97, 12.47], [2.56, 4.5, 12.52], [-0.5, 11.18, 12.58], [1.97, 2.95, 13.38], [0.09, 2.85, 13.44], [-0.0, 12.94, 13.49], [2.16, 6.12, 13.51], [-0.31, 9.64, 15.34], [-2.47, 9.59, 15.37], [2.56, 6.12, 15.41], [-0.5, 12.8, 15.47], [1.97, 4.58, 16.28], [0.09, 4.47, 16.34], [-0.0, 7.78, 16.38], [-2.77, 7.74, 16.41], [-0.31, 11.26, 18.24], [2.46, 4.44, 18.26], [-2.38, 7.75, 18.31], [-0.5, 7.64, 18.37], [1.97, 6.2, 19.18], [0.09, 6.1, 19.24], [-0.0, 9.41, 19.28], [-2.77, 9.37, 19.3], [-0.31, 12.9, 21.13], [2.45, 6.09, 21.18], [-2.38, 9.37, 21.18], [-0.49, 9.29, 21.26], [-2.96, 7.82, 22.06], [0.1, 0.96, 22.09], [0.03, 11.06, 22.14], [2.12, 4.2, 22.06], [-0.31, 7.73, 24.0], [-2.49, 7.71, 24.07], [2.59, 4.24, 23.91], [-0.46, 10.97, 24.11], [-2.9, 9.52, 24.74], [0.23, 2.61, 24.83], [-0.24, 12.79, 25.06], [2.19, 5.91, 24.61], [-0.44, 4.73, 6.81], [-2.42, 4.68, 6.65], [2.67, 8.01, 7.13], [-0.53, 1.12, 6.77], [-3.0, 6.41, 7.58], [0.04, 13.14, 7.62], [-0.01, 2.88, 7.64], [2.16, 9.68, 7.75], [-0.33, 6.38, 9.58], [-2.48, 6.29, 9.61], [2.57, 9.66, 9.66], [-0.5, 2.75, 9.67], [1.97, 8.08, 10.47], [0.08, 7.99, 10.54], [-0.01, 4.52, 10.59], [-2.78, 4.48, 10.63], [-0.31, 1.23, 12.45], [2.46, 7.97, 12.47], [-2.38, 4.5, 12.52], [-0.5, 4.39, 12.58], [1.97, 9.74, 13.38], [0.09, 9.63, 13.44], [-0.0, 6.16, 13.49], [-2.77, 6.12, 13.51], [-0.31, 2.85, 15.34], [2.46, 9.59, 15.37], [-2.38, 6.12, 15.41], [-0.5, 6.02, 15.47], [-2.96, 4.58, 16.28], [0.09, 11.26, 16.34], [-0.0, 1.0, 16.38], [2.16, 7.74, 16.41], [-0.31, 4.48, 18.24], [-2.47, 4.44, 18.26], [2.56, 7.75, 18.31], [-0.5, 0.86, 18.37], [-2.96, 6.2, 19.18], [0.09, 12.88, 19.24], [-0.0, 2.63, 19.28], [2.16, 9.37, 19.3], [-0.32, 6.1, 21.14], [-2.47, 6.06, 21.17], [2.56, 9.4, 21.21], [-0.5, 2.53, 21.27], [1.96, 7.89, 22.07], [0.09, 7.74, 22.1], [-0.04, 4.28, 22.21], [-2.77, 4.22, 22.3], [-0.34, 1.01, 23.98], [2.44, 7.84, 24.06], [-2.47, 4.26, 24.27], [-0.59, 4.18, 24.27], [1.79, 9.5, 25.3], [-0.1, 9.36, 24.94], [0.2, 5.95, 25.01], [-3.0, 5.9, 25.12], [0.43, 2.45, 39.47], [0.43, 12.18, 39.23], [-2.86, 7.33, 38.59], [0.43, 10.14, 37.49], [-2.86, 5.32, 36.89], [0.43, 1.38, 36.65], [2.08, 3.08, 34.78], [-2.86, 5.94, 34.56], [0.43, 1.12, 33.94], [-2.86, 3.93, 32.82], [0.44, 12.68, 32.2], [-2.86, 8.76, 31.96], [2.08, 10.47, 30.08], [-4.52, 6.57, 29.88], [-2.85, 8.44, 29.12], [0.39, 11.35, 28.2], [-2.83, 6.26, 27.06], [0.36, 2.58, 27.31], [-1.21, 9.23, 39.47], [-1.21, 5.4, 39.23], [0.43, 7.33, 38.59], [-1.21, 3.35, 37.49], [0.43, 5.32, 36.89], [-1.21, 8.16, 36.65], [0.43, 9.86, 34.78], [0.43, 5.94, 34.56], [-1.21, 7.91, 33.94], [0.43, 3.93, 32.82], [-1.21, 5.89, 32.2], [0.43, 8.76, 31.98], [0.46, 3.63, 30.12], [-1.2, 6.56, 29.86], [0.44, 8.52, 29.24], [-1.18, 4.53, 28.17], [0.45, 6.42, 27.6], [-1.14, 9.41, 27.26], [2.08, 9.23, 39.47], [2.08, 5.4, 39.23], [3.72, 7.33, 38.59], [2.08, 3.35, 37.49], [3.72, 5.32, 36.89], [2.08, 8.16, 36.65], [-1.21, 3.08, 34.78], [3.72, 5.94, 34.56], [2.08, 7.91, 33.94], [-1.21, 10.71, 32.82], [2.08, 5.89, 32.2], [-1.21, 1.97, 31.98], [-1.24, 10.43, 30.11], [2.07, 6.55, 29.87], [-1.23, 1.7, 29.24], [2.07, 4.5, 28.18], [3.69, 6.42, 27.53], [2.05, 9.56, 27.21]], "largest_force_eV_per_A": 0.055}, "notes_on_the_results": {"warnings": ["NbAs₂ has few states at its Fermi level, which its faces, strain or doping can therefore move, and it's calculated without spin–orbit coupling."]}, "run_times": ["structure search with the learned potential PET-MAD and D3 (166 atoms): 307 s on 16 vCPUs (AMD EPYC).", "r²SCAN+rVV10 potentials and edges of a bulk crystal in our DFT code (8 atoms): 4 s on 16 vCPUs (AMD EPYC).", "HSE06 band edges of a bulk crystal in our DFT code (8 atoms): 5 s on 16 vCPUs (AMD EPYC).", "r²SCAN+rVV10 relaxation of a slab in our DFT code, 3 runs (54 to 166 atoms): 57 to 489 s each on 16 vCPUs (Intel Xeon).", "r²SCAN+rVV10 single point of a slab in our DFT code, 2 runs (112 to 166 atoms): 131 to 566 s each on 60 vCPUs (Intel Xeon).", "r²SCAN+rVV10 single point of a slab in our DFT code (54 atoms): 218 s on 16 vCPUs (Intel Xeon)."]}